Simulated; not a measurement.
{"formula": "Rb3AsS3", "space_group": "P2_13", "property": "Bader charges", "method": {"name": "r²SCAN+rVV10, with Bader's analysis of the density", "program": "our DFT code", "known_error": "In our tests on over 100 crystals, our DFT code's and VASP's mean charges of an element differed by 0.01 e in the median, and by about 0.3 e at most, in perchlorates, where our DFT code's match a calculation with all the electrons."}, "notes": ["A Bader charge is not an oxidation state: in a salt it's usually smaller, and in an alloy it also counts how the atoms share the space.", "Our own script averages the atoms' charges, and gives any maximum of the density on a bond between two like atoms of a non-metal or metalloid to those atoms.", "The remaining notes are on the crystal's structure and ground state.", "The gap in r²SCAN+rVV10 is typically 20 to 30% too narrow, by our tests."], "caution": "The crystal's structure or ground state is in some doubt; see the notes after the results.", "structure": {"cell": {"a": 9.683}, "sites": [["Rb", "4a", 0.0627, 0.0627, 0.0627], ["Rb", "4a", 0.3228, 0.3228, 0.3228], ["Rb", "4a", 0.5608, 0.5608, 0.5608], ["As", "4a", 0.7742, 0.7742, 0.7742], ["S", "12b", 0.0514, 0.7411, 0.1559]], "relaxed_in": "r²SCAN+rVV10", "starting_structure": "a guess, made by putting other elements into another crystal's structure, and relaxing or resizing it with learned potentials"}, "values": {"mean_charges_e": {"Rb": 0.81, "As": 0.73, "S": -1.05}, "mean_basin_volumes_Å3": {"Rb": 29.1, "As": 27.2, "S": 37.4}}, "ground_state": {"method": "r²SCAN+rVV10", "program": "our DFT code", "energy_above_hull_meV_per_atom": 0, "magnetic_order": "none"}, "notes_on_the_results": {"notes": ["The remaining notes are on the crystal's structure and ground state.", "Learned potentials relaxed some other structures of this formula and put them higher, and DFT didn't calculate them, so one may still be lower."]}, "run_times": {"this_property": ["Our DFT code, r²SCAN+rVV10 single point with Bader charges (28 atoms, 54 k-points): 24 s on 16 vCPUs (Intel Xeon)."]}}